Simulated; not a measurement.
{"material": "Fm-3m Cs₂TeBr₆(111) on P-3m1 Ge₂Sb₂Te₅(0001)", "family": "junctions of semiconductors and insulators", "design": {"substrate": "Ge2Sb2Te5", "film": "Cs2TeBr6", "fit": 1}, "method": "One abrupt interface between two stoichiometric slabs in vacuum, at 0 K, with the film strained to the substrate. Indices are on the axes of each space group's standard setting. Each crystal was relaxed beforehand in r²SCAN+rVV10 in VASP. The learned potential PET-MAD ranked its faces and endings, and with D3 chose the arrangement, and but for magnetic metals and some other magnets set the film's thinning and inner displacements and each slab's far face, which DFT holds as they are. r²SCAN+rVV10 in our DFT code (PAW, 480 eV, dipole correction) relaxed up to 6 Å on each side of the interface, and the same atoms of each slab alone, for up to three pairs of endings. The values are those of the pair with the highest work of separation less the cost of its two cuts, which is the potential's less what the bare slabs gain in DFT. Band edges are those of the unstrained bulk crystals in HSE06, plus any spin–orbit shift from r²SCAN in VASP, lined up by the atoms' potentials in each slab's middle, and followed to the interface along any field there.", "check_against_measurements": {"summary": "The valence offsets were compared with published measurements on 103 pairs, whatever face was measured, and the conduction offsets on 40, many of them derived from measured gaps. They were 0.91 and 0.93 eV off (root mean square). Half of the valence offsets were within 0.38 eV, but 19 missed by over 1 eV, and the worst by 3.9 eV. Sorted afterwards, those with a face that is said to be made neutral by a partly filled plane, or with a warning of a field, did no better than predicting no change, and those with a gap of over 6 eV were about 1.2 eV off. The work and the dipole are unchecked. About a fifth of the library was added after this comparison: most of its magnets, ordered alloys and semimetals, every crystal of over 24 atoms, and those with Pr, Nd or a noble gas.", "properties": {"valence offset": {"bar": "missed, with a mean error in a change of 0.92 eV, against a bar of 0.35 and 1.76 for predicting no change", "least_change_taken_as_resolved": "0.95 eV"}, "conduction offset": {"bar": "missed, with a mean error in a change of 0.70 eV, against a bar of 0.35 and 1.42 for predicting no change", "least_change_taken_as_resolved": "0.95 eV"}}}, "known_limit": "Our DFT code often warns that a k-mesh, which is shifted off Γ, lacks the crystal's symmetry. For 107 bulk crystals with that warning, the HSE06 gaps were within 0.1 eV of VASP's. Its effect on the slabs is untested.", "warnings": ["Spin–orbit coupling may close or invert Ge₂Sb₂Te₅'s gap, which these edges don't allow for, so they may be out by a few tenths of an eV.", "Ge₂Sb₂Te₅ is a small ordered cell, which stands for a crystal whose mixed atoms are usually disordered. Its gap and band edges may differ from a random one's by a few tenths of an eV.", "Nothing tests how far the two crystals would react in time, or whether this interface could be grown. Other faces, endings or oxygen contents can give very different values."], "substrate": {"formula": "Ge2Sb2Te5", "space_group": "P-3m1", "lattice_lengths_A": [4.243, 4.243, 17.33], "face": "(0001)", "cells_in_the_ending": 1, "outer_planes_before_relaxing": "Te, Sb at 1.7 Å", "on_the_relaxed_bare_face": "each element's outermost atom lies at a depth of 0.0 Å for Te, 1.7 Å for Sb and 5.4 Å for Ge", "hse06_gap_eV": 0.33, "r2scan_rvv10_gap_without_spin_orbit_coupling_eV": 0.37, "spin_orbit_coupling_included": true, "bare_ionisation_energy_eV": 4.66, "bare_electron_affinity_eV": 4.32}, "film": {"formula": "Cs2TeBr6", "space_group": "Fm-3m", "lattice_lengths_A": [10.878, 10.878, 10.878], "face": "(111)", "cells_in_the_ending": 1, "outer_planes_before_relaxing": "CsBr₃, Te at 1.6 Å", "on_the_relaxed_bare_face": "each element's outermost atom lies at a depth of 0.0 Å for Br, 0.1 Å for Cs and 1.6 Å for Te", "note": "The lattice lengths are the unstrained crystal's, and the bare levels the strained film's.", "hse06_gap_eV": 2.44, "r2scan_rvv10_gap_without_spin_orbit_coupling_eV": 2.11, "spin_orbit_coupling_included": true, "bare_ionisation_energy_eV": 6.14, "bare_electron_affinity_eV": 3.71}, "fit": "1 cell of Cs₂TeBr₆(111) on 3 of Ge₂Sb₂Te₅(0001), with [1-10] along [1-100], in 46.8 Å² and 81 atoms; the film is strained by −4.5% and −4.5% in the plane and +2.8% along its normal", "values": {"valence_offset_eV": -1.69, "conduction_offset_eV": 0.42, "work_of_separation_J_per_m2": 0.23, "shortest_distance_across_A": 3.78, "interface_dipole_eV": -0.2, "alignment": "straddling (type I), with the lower conduction edge in Ge₂Sb₂Te₅ and the higher valence edge in Ge₂Sb₂Te₅"}, "standard_errors": {}, "definitions": {"valence_offset_eV": "The film's valence edge less the substrate's.", "conduction_offset_eV": "The film's conduction edge less the substrate's.", "work_of_separation_J_per_m2": "The energy to part the interface into two relaxed slabs, with the film still strained.", "shortest_distance_across_A": "The shortest distance between an atom of the substrate and one of the film.", "interface_dipole_eV": "How far joining raises the film's levels against the substrate's, from where a common vacuum level puts them."}, "search": ["the learned potential PET-MAD, with D3's dispersion, relaxed 32 placings, and has a work of separation of 0.23 J/m² for this one", "Ge₂Sb₂Te₅ ends, before relaxing and in one cell of its face, in Te, Sb at 1.7 Å", "Cs₂TeBr₆ ends, before relaxing and in one cell of its face, in CsBr₃, Te at 1.6 Å"], "other_endings": [], "bonding": "shortest distance across 3.78 Å (Cs–Te, the film's atom first); contacts within 1.17 times their covalent radii and 0.7 Å of both atoms' shortest: Cs–Te 2.1 per nm² at 3.78 Å", "structure": {"cell_A": [[0.0, 7.35, 0.0], [-6.365, -3.675, 0.0], [0.0, 0.0, 64.8]], "symbols": "Te Sb Te Ge Te Ge Te Sb Te Te Sb Te Ge Te Ge Te Sb Te Te Sb Te Ge Te Ge Te Sb Te Te Sb Te Ge Te Ge Te Sb Te Te Sb Te Ge Te Ge Te Sb Te Te Sb Te Ge Te Ge Te Sb Te Cs Br Br Br Te Br Br Br Cs Cs Br Br Br Te Br Br Br Cs Cs Br Br Br Te Br Br Br Cs", "substrate_atoms": 54, "positions_from_the_learned_potential_A": [[-2.12, 1.23, 6.84], [-4.24, 0.0, 8.54], [-4.24, 2.45, 10.56], [-2.12, 1.22, 12.22], [-4.24, -0.0, 13.94], [-4.24, 2.45, 15.66], [-2.12, 1.22, 17.32], [-4.24, -0.0, 19.34], [-4.24, 2.45, 21.05], [-2.12, 1.22, 24.16], [-4.24, -0.0, 25.86], [-4.24, 2.45, 27.89], [-2.12, 1.22, 29.55], [-4.24, -0.0, 31.27], [-4.24, 2.45, 32.99], [-2.12, 1.23, 34.64], [-4.22, 0.02, 36.67], [-4.25, 2.46, 38.38], [-4.24, -2.45, 6.84], [-6.36, -3.67, 8.54], [-6.36, -1.22, 10.56], [-4.24, -2.45, 12.22], [0.0, 0.0, 13.94], [0.0, 2.45, 15.66], [-4.24, -2.45, 17.32], [0.0, 0.0, 19.34], [0.0, 2.45, 21.05], [-4.24, -2.45, 24.16], [0.0, 0.0, 25.86], [0.0, 2.45, 27.89], [-4.24, -2.45, 29.55], [0.0, 0.0, 31.27], [0.0, 2.45, 32.99], [-4.25, -2.45, 34.63], [-6.36, 3.64, 36.66], [-0.01, 2.45, 38.32], [-6.36, 1.23, 6.84], [-2.12, 3.68, 8.54], [-2.12, -1.22, 10.56], [-6.36, 1.22, 12.22], [-2.12, 3.67, 13.94], [-2.12, 6.12, 15.66], [-6.36, 1.22, 17.32], [-2.12, 3.67, 19.34], [-2.12, 6.12, 21.05], [-6.36, 1.22, 24.16], [-2.12, 3.67, 25.86], [-2.12, 6.12, 27.89], [-6.36, 1.22, 29.55], [-2.12, 3.67, 31.27], [-2.12, 6.12, 32.99], [-6.36, 1.23, 34.64], [-2.15, 3.68, 36.66], [-2.12, -1.22, 38.39], [-4.21, 2.55, 57.89], [-1.06, 4.44, 57.96], [-1.06, 0.66, 57.96], [-4.15, -1.12, 57.96], [-6.33, -1.13, 56.38], [-5.25, -2.99, 54.75], [-5.25, 0.75, 54.76], [-2.13, 2.55, 54.75], [-2.09, -1.12, 54.67], [-6.34, -1.13, 51.53], [-3.18, 0.74, 51.5], [-3.17, 4.34, 51.5], [-6.29, 2.55, 51.5], [-2.09, -1.13, 49.89], [-1.01, 4.35, 48.28], [-1.01, 0.75, 48.28], [-4.26, -1.13, 48.28], [-4.21, 2.55, 48.25], [-2.12, -1.13, 45.14], [-5.31, -2.95, 45.03], [-5.31, 0.69, 45.04], [-2.09, 2.55, 45.03], [-4.24, 2.54, 43.38], [-3.14, 0.65, 41.8], [-3.15, 4.43, 41.78], [-0.06, 6.21, 41.79], [-6.36, -1.13, 42.09]], "relaxed_positions_A": [[-2.12, 1.23, 6.84], [-4.24, 0.0, 8.54], [-4.24, 2.45, 10.56], [-2.12, 1.22, 12.22], [-4.24, 0.0, 13.94], [-4.24, 2.45, 15.66], [-2.12, 1.22, 17.32], [-4.24, 0.0, 19.34], [-4.24, 2.45, 21.05], [-2.12, 1.22, 24.16], [-4.24, 0.0, 25.86], [-4.24, 2.45, 27.89], [-2.12, 1.22, 29.55], [-4.24, 0.0, 31.27], [-4.24, 2.45, 32.99], [-2.12, 1.23, 34.65], [-4.22, 0.02, 36.67], [-4.25, 2.45, 38.39], [-4.24, -2.45, 6.84], [-6.36, -3.67, 8.54], [-6.36, -1.22, 10.56], [-4.24, -2.45, 12.22], [0.0, 0.0, 13.94], [0.0, 2.45, 15.66], [-4.24, -2.45, 17.32], [0.0, 0.0, 19.34], [0.0, 2.45, 21.05], [-4.24, -2.45, 24.16], [0.0, 0.0, 25.86], [0.0, 2.45, 27.89], [-4.24, -2.45, 29.55], [0.0, 0.0, 31.27], [0.0, 2.45, 32.99], [-4.25, -2.45, 34.65], [-6.36, 3.64, 36.67], [-0.0, 2.45, 38.32], [-6.36, 1.23, 6.84], [-2.12, 3.68, 8.54], [-2.12, -1.22, 10.56], [-6.36, 1.22, 12.22], [-2.12, 3.67, 13.94], [-2.12, 6.12, 15.66], [-6.36, 1.22, 17.32], [-2.12, 3.67, 19.34], [-2.12, 6.12, 21.05], [-6.36, 1.22, 24.16], [-2.12, 3.67, 25.86], [-2.12, 6.12, 27.89], [-6.36, 1.22, 29.55], [-2.12, 3.67, 31.27], [-2.12, 6.12, 32.99], [-6.36, 1.22, 34.65], [-2.15, 3.69, 36.67], [-2.12, -1.22, 38.4], [-4.22, 2.55, 57.87], [-1.07, 4.44, 57.93], [-1.07, 0.66, 57.94], [-4.16, -1.12, 57.93], [-6.34, -1.13, 56.36], [-5.26, -3.0, 54.73], [-5.27, 0.74, 54.73], [-2.14, 2.54, 54.73], [-2.1, -1.13, 54.65], [-6.35, -1.13, 51.5], [-3.19, 0.74, 51.48], [-3.18, 4.34, 51.48], [-6.3, 2.55, 51.47], [-2.11, -1.13, 49.87], [-1.02, 4.35, 48.26], [-1.03, 0.75, 48.26], [-4.27, -1.14, 48.26], [-4.23, 2.54, 48.23], [-2.12, -1.13, 45.1], [-5.31, -2.94, 45.05], [-5.31, 0.68, 45.06], [-2.09, 2.54, 45.05], [-4.24, 2.54, 43.38], [-3.14, 0.64, 41.81], [-3.15, 4.42, 41.8], [-0.05, 6.21, 41.81], [-6.36, -1.13, 42.1]], "largest_force_eV_per_A": 0.046}, "run_times": ["structure search with the learned potential PET-MAD and D3 (81 atoms): 129 s on 16 vCPUs (AMD EPYC).", "r²SCAN+rVV10 potentials and edges of a bulk crystal in our DFT code, 2 runs (9 atoms): 5 to 9 s each on 16 vCPUs (AMD EPYC).", "HSE06 band edges of a bulk crystal in our DFT code, 2 runs (9 atoms): 14 to 17 s each on 16 vCPUs (AMD EPYC).", "r²SCAN+rVV10 relaxation of a slab in our DFT code, 3 runs (27 to 81 atoms): 54 to 226 s each on 16 vCPUs (AMD EPYC).", "r²SCAN+rVV10 single point of a slab in our DFT code, 3 runs (27 to 81 atoms): 15 to 271 s each on 16 vCPUs (AMD EPYC, Intel Xeon)."]}